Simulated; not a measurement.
{"series": "Diffusion of Ag in place of Al, with one Al vacancy, along grain boundaries of Al3Sc (L12)", "what_changes": "the boundary", "about": "These values are gathered from the members' own records, and the series may have further members that aren't given here. A pair of members is compared in the methods that have both. The methods disagree on it if two put it in opposite orders, each by more than any stated margin, and it's otherwise too close to tell if one is within that margin. Signs are counted likewise. A percentage is null where the mean size is within the margin. Agreement between methods doesn't show that they're right.", "quantities": [{"quantity": "migration barrier in the easiest direction, in eV", "methods_and_checks": ["r²SCAN forms and saddles in the DFT code, from a learned potential's search, with the other methods as single points on those structures, scaled to their own lattices. They're at 0 K, with one defect in a small periodic cell. Each migration barrier counts from the lowest state in its own cell, so a boundary that binds the mover can have a higher one than the crystal and still carry more. A migration barrier leaves out the cost of forming the defect. Antisites weren't sought beside a guest, while one of the host's own defects stands for any small group that was found with that atom less or more. Too few measurements could be compared to pass or fail our migration barriers in conducting compounds. The mean error of r²SCAN was 1.56 eV for 3 loosely measured activation energies of guests in films of TiN (205% of their size, with all of ours too high). Such measurements disagree widely, and a film may have open gaps between its grains."], "members": [{"member": "Σ5 (210)[001] symmetric tilt boundary", "r²SCAN": 0.92, "PBEsol": 0.68, "RPBE": 0.73}, {"member": "Σ3 (112)[1-10] symmetric tilt boundary", "r²SCAN": 1.09, "PBEsol": 0.99, "RPBE": 0.93}, {"member": "Σ5 (310)[001] symmetric tilt boundary", "r²SCAN": 1.2, "PBEsol": 1.15, "RPBE": 0.97}], "agreement": {"margin": 0.05, "all methods": {"on_each_member's_sign": {"agree": 3, "disagree": 0}, "on_each_pair's_order": {"agree": 2, "disagree": 0, "too_close_to_tell": 1}}, "PBEsol against r²SCAN": {"on_each_member's_sign": {"agree": 3, "disagree": 0}, "on_each_pair's_order": {"agree": 3, "disagree": 0}, "mean_difference": -0.13, "mean_absolute_difference_as_percent_of_the_mean_size": 12.1, "mean_absolute_difference_in_changes_between_members_as_percent_of_their_mean_size": 67.9}, "RPBE against r²SCAN": {"on_each_member's_sign": {"agree": 3, "disagree": 0}, "on_each_pair's_order": {"agree": 2, "disagree": 0, "too_close_to_tell": 1}, "mean_difference": -0.193, "mean_absolute_difference_as_percent_of_the_mean_size": 18.1, "mean_absolute_difference_in_changes_between_members_as_percent_of_their_mean_size": 25.0}}}, {"quantity": "segregation energy of the lowest state, in eV (negative where it's bound)", "methods_and_checks": ["r²SCAN forms and saddles in the DFT code, from a learned potential's search, with the other methods as single points on those structures, scaled to their own lattices. They're at 0 K, with one defect in a small periodic cell. Each migration barrier counts from the lowest state in its own cell, so a boundary that binds the mover can have a higher one than the crystal and still carry more. A migration barrier leaves out the cost of forming the defect. Antisites weren't sought beside a guest, while one of the host's own defects stands for any small group that was found with that atom less or more. Too few measurements could be compared to pass or fail our migration barriers in conducting compounds. The mean error of r²SCAN was 1.56 eV for 3 loosely measured activation energies of guests in films of TiN (205% of their size, with all of ours too high). Such measurements disagree widely, and a film may have open gaps between its grains. "], "members": [{"member": "Σ5 (210)[001] symmetric tilt boundary", "r²SCAN": -1.45, "PBEsol": -1.41, "RPBE": -1.26}, {"member": "Σ3 (112)[1-10] symmetric tilt boundary", "r²SCAN": -0.34, "PBEsol": -0.14, "RPBE": -0.15}, {"member": "Σ5 (310)[001] symmetric tilt boundary", "r²SCAN": -1.54, "PBEsol": -1.49, "RPBE": -1.26}], "agreement": {"margin": 0.05, "all methods": {"on_each_member's_sign": {"agree": 3, "disagree": 0}, "on_each_pair's_order": {"agree": 2, "disagree": 0, "too_close_to_tell": 1}}, "PBEsol against r²SCAN": {"on_each_member's_sign": {"agree": 3, "disagree": 0}, "on_each_pair's_order": {"agree": 3, "disagree": 0}, "mean_difference": 0.0967, "mean_absolute_difference_as_percent_of_the_mean_size": 8.7, "mean_absolute_difference_in_changes_between_members_as_percent_of_their_mean_size": 13.3}, "RPBE against r²SCAN": {"on_each_member's_sign": {"agree": 3, "disagree": 0}, "on_each_pair's_order": {"agree": 2, "disagree": 0, "too_close_to_tell": 1}, "mean_difference": 0.22, "mean_absolute_difference_as_percent_of_the_mean_size": 19.8, "mean_absolute_difference_in_changes_between_members_as_percent_of_their_mean_size": 7.5}}}, {"quantity": "migration barrier in the easiest direction less the perfect crystal's, in eV", "methods_and_checks": ["r²SCAN forms and saddles in the DFT code, from a learned potential's search, with the other methods as single points on those structures, scaled to their own lattices. They're at 0 K, with one defect in a small periodic cell. Each migration barrier counts from the lowest state in its own cell, so a boundary that binds the mover can have a higher one than the crystal and still carry more. A migration barrier leaves out the cost of forming the defect. Antisites weren't sought beside a guest, while one of the host's own defects stands for any small group that was found with that atom less or more. Too few measurements could be compared to pass or fail our migration barriers in conducting compounds. The mean error of r²SCAN was 1.56 eV for 3 loosely measured activation energies of guests in films of TiN (205% of their size, with all of ours too high). Such measurements disagree widely, and a film may have open gaps between its grains."], "members": [{"member": "Σ5 (210)[001] symmetric tilt boundary", "r²SCAN": -0.19, "PBEsol": -0.46, "RPBE": -0.23}, {"member": "Σ3 (112)[1-10] symmetric tilt boundary", "r²SCAN": -0.01, "PBEsol": -0.15, "RPBE": -0.03}, {"member": "Σ5 (310)[001] symmetric tilt boundary", "r²SCAN": 0.09, "PBEsol": 0.01, "RPBE": 0.01}], "agreement": {"margin": 0.05, "all methods": {"on_each_member's_sign": {"agree": 1, "disagree": 0, "too_close_to_tell": 2}, "on_each_pair's_order": {"agree": 2, "disagree": 0, "too_close_to_tell": 1}}, "PBEsol against r²SCAN": {"on_each_member's_sign": {"agree": 1, "disagree": 0, "too_close_to_tell": 2}, "on_each_pair's_order": {"agree": 3, "disagree": 0}, "mean_difference": -0.163, "mean_absolute_difference_as_percent_of_the_mean_size": 169.0, "mean_absolute_difference_in_changes_between_members_as_percent_of_their_mean_size": 67.9}, "RPBE against r²SCAN": {"on_each_member's_sign": {"agree": 1, "disagree": 0, "too_close_to_tell": 2}, "on_each_pair's_order": {"agree": 2, "disagree": 0, "too_close_to_tell": 1}, "mean_difference": -0.0467, "mean_absolute_difference_as_percent_of_the_mean_size": 48.3, "mean_absolute_difference_in_changes_between_members_as_percent_of_their_mean_size": 21.4}}}, {"quantity": "activation energy of that mover's dilute flux in the easiest direction less the perfect crystal's, in eV (with the segregation energy counted)", "methods_and_checks": ["r²SCAN forms and saddles in the DFT code, from a learned potential's search, with the other methods as single points on those structures, scaled to their own lattices. They're at 0 K, with one defect in a small periodic cell. Each migration barrier counts from the lowest state in its own cell, so a boundary that binds the mover can have a higher one than the crystal and still carry more. A migration barrier leaves out the cost of forming the defect. Antisites weren't sought beside a guest, while one of the host's own defects stands for any small group that was found with that atom less or more. Too few measurements could be compared to pass or fail our migration barriers in conducting compounds. The mean error of r²SCAN was 1.56 eV for 3 loosely measured activation energies of guests in films of TiN (205% of their size, with all of ours too high). Such measurements disagree widely, and a film may have open gaps between its grains. "], "members": [{"member": "Σ5 (210)[001] symmetric tilt boundary", "r²SCAN": -1.65, "PBEsol": -1.87, "RPBE": -1.49}, {"member": "Σ3 (112)[1-10] symmetric tilt boundary", "r²SCAN": -0.35, "PBEsol": -0.3, "RPBE": -0.17}, {"member": "Σ5 (310)[001] symmetric tilt boundary", "r²SCAN": -1.45, "PBEsol": -1.48, "RPBE": -1.25}], "agreement": {"margin": 0.05, "all methods": {"on_each_member's_sign": {"agree": 3, "disagree": 0}, "on_each_pair's_order": {"agree": 3, "disagree": 0}}, "PBEsol against r²SCAN": {"on_each_member's_sign": {"agree": 3, "disagree": 0}, "on_each_pair's_order": {"agree": 3, "disagree": 0}, "mean_difference": -0.0667, "mean_absolute_difference_as_percent_of_the_mean_size": 8.7, "mean_absolute_difference_in_changes_between_members_as_percent_of_their_mean_size": 20.8}, "RPBE against r²SCAN": {"on_each_member's_sign": {"agree": 3, "disagree": 0}, "on_each_pair's_order": {"agree": 3, "disagree": 0}, "mean_difference": 0.18, "mean_absolute_difference_as_percent_of_the_mean_size": 15.7, "mean_absolute_difference_in_changes_between_members_as_percent_of_their_mean_size": 3.1}}}]}